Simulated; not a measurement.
{"material": "Cmc2₁ Y₃GaO₆(110) on Pmc2₁ InGaN₂(110) [wurtzite (10-10)]", "family": "junctions of semiconductors and insulators", "design": {"substrate": "InGaN2", "film": "Y3GaO6", "fit": 1}, "method": "One abrupt interface between two stoichiometric slabs in vacuum, at 0 K, with the film strained to the substrate. Indices are on the axes of each space group's standard setting. Each crystal was relaxed beforehand in r²SCAN+rVV10 in VASP. The learned potential PET-MAD ranked its faces and endings, and with D3 chose the arrangement, and but for magnetic metals and some other magnets set the film's thinning and inner displacements and each slab's far face, which DFT holds as they are. r²SCAN+rVV10 in our DFT code (PAW, 480 eV, dipole correction) relaxed up to 6 Å on each side of the interface, and the same atoms of each slab alone, for up to three pairs of endings. The values are those of the pair with the highest work of separation less the cost of its two cuts, which is the potential's less what the bare slabs gain in DFT. Band edges are those of the unstrained bulk crystals in HSE06, plus any spin–orbit shift from r²SCAN in VASP, lined up by the atoms' potentials in each slab's middle, and followed to the interface along any field there.", "check_against_measurements": {"summary": "The valence offsets were compared with published measurements on 103 pairs, whatever face was measured, and the conduction offsets on 40, many of them derived from measured gaps. They were 0.91 and 0.93 eV off (root mean square). Half of the valence offsets were within 0.38 eV, but 19 missed by over 1 eV, and the worst by 3.9 eV. Sorted afterwards, those with a face that is said to be made neutral by a partly filled plane, or with a warning of a field, did no better than predicting no change, and those with a gap of over 6 eV were about 1.2 eV off. The work and the dipole are unchecked. About a fifth of the library was added after this comparison: most of its magnets, ordered alloys and semimetals, every crystal of over 24 atoms, and those with Pr, Nd or a noble gas.", "properties": {"valence offset": {"bar": "missed, with a mean error in a change of 0.92 eV, against a bar of 0.35 and 1.76 for predicting no change", "least_change_taken_as_resolved": "0.95 eV"}, "conduction offset": {"bar": "missed, with a mean error in a change of 0.70 eV, against a bar of 0.35 and 1.42 for predicting no change", "least_change_taken_as_resolved": "0.95 eV"}}}, "warnings": ["InGaN₂ is a small ordered cell, which stands for a crystal whose mixed atoms are usually disordered. Its gap and band edges may differ from a random one's by a few tenths of an eV.", "Nothing tests how far the two crystals would react in time, or whether this interface could be grown. Other faces, endings or oxygen contents can give very different values."], "substrate": {"formula": "InGaN2", "space_group": "Pmc2_1", "lattice_lengths_A": [3.341, 5.848, 5.45], "face": "(110)", "cells_in_the_ending": 1, "outer_planes_before_relaxing": "InGaN₂, InGaN₂ at 1.0 Å, InGaN₂ at 3.0 Å", "on_the_relaxed_bare_face": "each element's outermost atom lies at a depth of 0.0 Å for N, 0.1 Å for In and 0.4 Å for Ga", "hse06_gap_eV": 1.59, "r2scan_rvv10_gap_without_spin_orbit_coupling_eV": 0.82, "spin_orbit_coupling_included": true, "bare_ionisation_energy_eV": 5.95, "bare_electron_affinity_eV": 4.36}, "film": {"formula": "Y3GaO6", "space_group": "Cmc2_1", "lattice_lengths_A": [8.82, 11.061, 5.396], "face": "(110)", "cells_in_the_ending": 1, "outer_planes_before_relaxing": "O, YO at 0.4 Å, GaO at 1.1 Å, YO at 1.9 Å", "on_the_relaxed_bare_face": "each element's outermost atom lies at a depth of 0.0 Å for O, 0.3 Å for Y and 0.8 Å for Ga", "note": "The lattice lengths are the unstrained crystal's, and the bare levels the strained film's.", "hse06_gap_eV": 5.43, "r2scan_rvv10_gap_without_spin_orbit_coupling_eV": 4.34, "spin_orbit_coupling_included": true, "bare_ionisation_energy_eV": 6.42, "bare_electron_affinity_eV": 0.98}, "fit": "1 cell of Y₃GaO₆(110) on 1 of InGaN₂(110), with [001] along [001], in 36.7 Å² and 124 atoms; the film is strained by +1.0% and −4.8% in the plane and +2.3% along its normal", "values": {"valence_offset_eV": -1.55, "conduction_offset_eV": 2.29, "work_of_separation_J_per_m2": 2.21, "shortest_distance_across_A": 1.96, "interface_dipole_eV": -1.09, "alignment": "straddling (type I), with the lower conduction edge in InGaN₂ and the higher valence edge in InGaN₂"}, "standard_errors": {}, "definitions": {"valence_offset_eV": "The film's valence edge less the substrate's.", "conduction_offset_eV": "The film's conduction edge less the substrate's.", "work_of_separation_J_per_m2": "The energy to part the interface into two relaxed slabs, with the film still strained.", "shortest_distance_across_A": "The shortest distance between an atom of the substrate and one of the film.", "interface_dipole_eV": "How far joining raises the film's levels against the substrate's, from where a common vacuum level puts them."}, "search": ["the learned potential PET-MAD, with D3's dispersion, relaxed 32 placings, and has a work of separation of 2.20 J/m² for this one", "InGaN₂ ends, before relaxing and in one cell of its face, in InGaN₂, InGaN₂ at 1.0 Å, InGaN₂ at 3.0 Å", "Y₃GaO₆ ends, before relaxing and in one cell of its face, in O, YO at 0.4 Å, GaO at 1.1 Å, YO at 1.9 Å", "InGaN₂'s indices are on its ordered cell's axes, and its (110) is the (10-10) face of its parent wurtzite"], "other_endings": [], "bonding": "shortest distance across 1.96 Å (O–Ga, the film's atom first); contacts within 1.17 times their covalent radii and 0.7 Å of both atoms' shortest: O–Ga 2.7 per nm² at 1.96 Å, O–In 2.7 per nm² at 2.11 Å, Y–N 8.2 per nm² at 2.55–2.82 Å, Y–Ga 2.7 per nm² at 2.89 Å", "structure": {"cell_A": [[5.45, 0.0, 0.0], [0.0, 6.736, 0.0], [0.0, 0.0, 57.6]], "symbols": "N In Ga N N Ga In N N In Ga N N Ga In N N In Ga N N Ga In N N In Ga N N Ga In N N In Ga N N Ga In N N In Ga N N Ga In N N In Ga N N Ga In N N In Ga N N Ga In N O Y O Ga O Y O O Y O O Y O O Y O Ga O Y O O Y O Ga O Y O O Y O O Y O O Y O Ga O Y O O Y O Ga O Y O O Y O O Y O O Y O Ga O Y O", "substrate_atoms": 64, "positions_from_the_learned_potential_A": [[4.9, 2.8, 7.3], [2.86, 2.74, 7.4], [2.87, 6.05, 7.62], [4.65, 5.94, 7.28], [1.91, 4.49, 8.1], [5.41, 4.43, 8.13], [5.43, 0.95, 8.13], [2.13, 0.94, 8.29], [4.9, 4.47, 10.11], [2.73, 4.39, 10.17], [2.75, 0.98, 10.22], [4.67, 0.87, 10.19], [1.94, 6.16, 11.03], [5.44, 6.08, 11.09], [5.43, 2.64, 11.1], [2.16, 2.58, 11.17], [4.9, 6.12, 12.99], [2.73, 6.06, 13.02], [2.73, 2.63, 13.06], [4.68, 2.55, 13.11], [1.95, 1.09, 13.94], [0.01, 1.0, 13.99], [0.0, 4.31, 14.03], [2.17, 4.25, 14.06], [4.9, 1.04, 15.89], [2.73, 0.98, 15.92], [2.73, 4.29, 15.96], [4.68, 4.2, 16.01], [1.95, 2.75, 16.84], [0.01, 2.66, 16.89], [0.0, 5.96, 16.93], [2.17, 5.91, 16.96], [4.9, 2.7, 18.79], [2.73, 2.64, 18.83], [2.73, 5.95, 18.86], [4.68, 5.86, 18.91], [1.95, 4.4, 19.74], [0.01, 4.32, 19.79], [0.0, 0.88, 19.83], [2.17, 0.83, 19.86], [4.9, 4.36, 21.69], [2.73, 4.3, 21.73], [2.73, 0.87, 21.76], [4.68, 0.78, 21.81], [1.95, 6.06, 22.65], [0.01, 5.97, 22.69], [0.0, 2.54, 22.73], [2.17, 2.49, 22.76], [4.89, 6.03, 24.59], [2.72, 6.0, 24.64], [2.73, 2.51, 24.65], [4.67, 2.46, 24.72], [1.97, 1.01, 25.6], [0.02, 0.91, 25.56], [5.41, 4.23, 25.64], [2.14, 4.14, 25.58], [4.9, 0.94, 27.42], [2.74, 0.94, 27.66], [2.66, 4.18, 27.42], [4.65, 4.14, 27.71], [1.95, 2.75, 28.59], [0.06, 2.52, 28.34], [0.17, 5.95, 28.47], [2.25, 5.74, 28.48], [1.75, 4.64, 50.32], [0.9, 2.71, 50.01], [1.91, 0.88, 50.07], [0.99, 6.13, 49.52], [4.66, 6.29, 49.25], [3.42, 4.56, 48.63], [4.69, 2.73, 48.72], [1.98, 2.9, 48.17], [3.26, 1.08, 48.02], [1.88, 5.98, 47.82], [4.58, 4.74, 46.68], [0.51, 2.85, 46.53], [4.7, 1.05, 46.31], [2.01, 1.28, 45.95], [0.75, 6.26, 45.87], [1.83, 4.31, 45.25], [3.63, 4.53, 45.11], [4.68, 3.13, 44.47], [3.48, 1.26, 44.33], [4.42, 5.83, 44.02], [1.7, 6.39, 43.42], [0.75, 4.22, 43.11], [1.95, 2.35, 42.97], [0.91, 0.95, 42.34], [4.54, 1.16, 42.2], [3.47, 5.95, 41.63], [4.73, 4.18, 41.48], [1.97, 4.44, 41.2], [3.22, 2.62, 40.88], [1.85, 0.71, 40.74], [4.57, 6.27, 39.65], [0.5, 4.36, 39.51], [4.7, 2.54, 39.2], [2.01, 2.8, 38.91], [0.74, 1.03, 38.76], [1.82, 5.82, 38.19], [3.63, 6.03, 38.05], [4.68, 4.63, 37.42], [3.48, 2.76, 37.28], [4.42, 0.59, 36.97], [1.7, 1.15, 36.37], [0.75, 5.72, 36.06], [1.95, 3.85, 35.92], [0.9, 2.46, 35.31], [4.55, 2.66, 35.13], [3.45, 0.72, 34.55], [4.73, 5.7, 34.43], [1.97, 5.93, 34.11], [3.23, 4.13, 33.82], [1.84, 2.23, 33.73], [4.56, 1.01, 32.56], [0.51, 5.88, 32.42], [4.65, 4.08, 32.15], [1.95, 4.27, 31.78], [0.69, 2.47, 31.79], [1.89, 0.67, 31.21], [3.65, 0.84, 30.92], [4.64, 6.1, 30.35], [3.37, 4.25, 30.21], [4.56, 2.28, 30.05]], "relaxed_positions_A": [[4.9, 2.8, 7.3], [2.86, 2.74, 7.4], [2.87, 6.05, 7.62], [4.65, 5.94, 7.28], [1.91, 4.49, 8.1], [5.41, 4.43, 8.13], [5.43, 0.95, 8.13], [2.13, 0.94, 8.29], [4.9, 4.47, 10.11], [2.73, 4.39, 10.17], [2.75, 0.98, 10.22], [4.67, 0.87, 10.19], [1.94, 6.16, 11.03], [5.44, 6.08, 11.09], [5.43, 2.64, 11.1], [2.16, 2.58, 11.17], [4.9, 6.12, 12.99], [2.73, 6.06, 13.02], [2.73, 2.63, 13.06], [4.68, 2.55, 13.11], [1.95, 1.09, 13.94], [0.01, 1.0, 13.99], [0.0, 4.31, 14.03], [2.17, 4.25, 14.06], [4.9, 1.04, 15.89], [2.73, 0.98, 15.92], [2.73, 4.29, 15.96], [4.68, 4.2, 16.01], [1.95, 2.75, 16.84], [0.01, 2.66, 16.89], [0.0, 5.96, 16.93], [2.17, 5.91, 16.96], [4.9, 2.7, 18.79], [2.73, 2.64, 18.83], [2.73, 5.95, 18.86], [4.68, 5.86, 18.91], [1.95, 4.4, 19.74], [0.01, 4.32, 19.79], [0.0, 0.88, 19.83], [2.17, 0.83, 19.86], [4.9, 4.36, 21.69], [2.73, 4.3, 21.73], [2.73, 0.87, 21.76], [4.68, 0.78, 21.81], [1.95, 6.06, 22.65], [0.01, 5.97, 22.69], [0.0, 2.54, 22.73], [2.17, 2.49, 22.76], [4.89, 6.02, 24.59], [2.72, 6.0, 24.64], [2.73, 2.51, 24.65], [4.67, 2.46, 24.72], [1.97, 1.01, 25.61], [0.02, 0.91, 25.56], [5.42, 4.22, 25.65], [2.14, 4.14, 25.57], [4.9, 0.94, 27.42], [2.74, 0.94, 27.67], [2.66, 4.18, 27.42], [4.65, 4.14, 27.71], [1.95, 2.75, 28.59], [0.07, 2.51, 28.34], [0.16, 5.95, 28.47], [2.25, 5.74, 28.47], [1.75, 4.64, 50.32], [0.9, 2.7, 50.02], [1.91, 0.87, 50.07], [0.99, 6.13, 49.53], [4.65, 6.28, 49.25], [3.42, 4.55, 48.64], [4.69, 2.73, 48.72], [1.98, 2.9, 48.17], [3.26, 1.08, 48.02], [1.87, 5.97, 47.82], [4.58, 4.74, 46.68], [0.5, 2.84, 46.53], [4.7, 1.04, 46.31], [2.01, 1.28, 45.95], [0.75, 6.25, 45.87], [1.82, 4.31, 45.25], [3.63, 4.52, 45.11], [4.67, 3.12, 44.47], [3.47, 1.25, 44.33], [4.42, 5.82, 44.03], [1.7, 6.38, 43.42], [0.75, 4.22, 43.11], [1.95, 2.35, 42.97], [0.91, 0.94, 42.34], [4.54, 1.16, 42.2], [3.46, 5.95, 41.63], [4.73, 4.18, 41.48], [1.97, 4.44, 41.2], [3.22, 2.61, 40.88], [1.84, 0.7, 40.74], [4.57, 6.27, 39.66], [0.5, 4.36, 39.51], [4.7, 2.53, 39.2], [2.0, 2.79, 38.91], [0.74, 1.02, 38.76], [1.82, 5.81, 38.19], [3.63, 6.02, 38.06], [4.67, 4.62, 37.42], [3.47, 2.75, 37.28], [4.42, 0.59, 36.97], [1.7, 1.15, 36.37], [0.75, 5.72, 36.06], [1.95, 3.85, 35.92], [0.9, 2.45, 35.31], [4.54, 2.66, 35.14], [3.45, 0.72, 34.55], [4.73, 5.7, 34.43], [1.96, 5.93, 34.12], [3.22, 4.12, 33.82], [1.83, 2.22, 33.72], [4.55, 1.01, 32.56], [0.5, 5.88, 32.43], [4.65, 4.08, 32.15], [1.95, 4.26, 31.79], [0.69, 2.47, 31.79], [1.89, 0.67, 31.21], [3.65, 0.83, 30.91], [4.64, 6.1, 30.34], [3.37, 4.25, 30.22], [4.57, 2.27, 30.05]], "largest_force_eV_per_A": 0.04}, "run_times": ["structure search with the learned potential PET-MAD and D3 (124 atoms): 329 s on 16 vCPUs (AMD EPYC).", "r²SCAN+rVV10 potentials and edges of a bulk crystal in our DFT code, 2 runs (8 to 20 atoms): 4 to 9 s each on 16 vCPUs (AMD EPYC).", "HSE06 band edges of a bulk crystal in our DFT code (8 atoms): 22 s on 16 vCPUs (AMD EPYC).", "HSE06 band edges of a bulk crystal in our DFT code (20 atoms): 7 s on 60 vCPUs (AMD EPYC).", "r²SCAN+rVV10 relaxation of a slab in our DFT code, 3 runs (60 to 124 atoms): 79 to 298 s each on 16 vCPUs (AMD EPYC, Intel Xeon).", "r²SCAN+rVV10 single point of a slab in our DFT code, 3 runs (60 to 124 atoms): 37 to 192 s each on 16 vCPUs (AMD EPYC, Intel Xeon)."]}